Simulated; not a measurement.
{"formula": "CsSnBO3", "space_group": "P2_13", "property": "effective masses", "method": {"name": "r²SCAN without spin–orbit coupling or phonons, as the bare bands' conductivity masses, averaged over each edge's carriers at 300 K", "program": "The DFT code and BoltzTraP2 26.3.1", "known_error": "We have no test on bands as narrow as its holes', whose masses depend strongly on the functional, and whose real carriers often hop as small polarons, while in our tests the electrons' masses of 12 semiconductors were 8% off HSE06's."}, "notes": ["The distance to the next band is the least at one k-point, among the states within 0.1 eV of the edge.", "Spin–orbit coupling on its heavy atoms can change the masses markedly.", "Coordinates of k are in the reciprocal axes of the conventional cell.", "The remaining notes are on the crystal's structure and ground state.", "The gap in r²SCAN is typically 20 to 30% too narrow, by our tests."], "values": {"electron_mass_mₑ": 1.3, "electron_density_of_states_mass_mₑ": 3.1, "effective_density_of_conduction_states_at_300_K_per_cm3": 1.4e+20, "conduction_bottom_at": "near k = (0.47, 0.45, 0.45)", "distance_to_the_next_conduction_band_eV": 0.0, "hole_mass_mₑ": 4.7, "hole_density_of_states_mass_mₑ": 13, "effective_density_of_valence_states_at_300_K_per_cm3": 1.2e+21, "valence_top_at": "near k = (0.33, 0, 0)", "distance_to_the_next_valence_band_eV": 0.0}, "structure": {"cell": {"a": 7.98}, "sites": [["Cs", "4a", 0.3153, 0.3153, 0.3153], ["Sn", "4a", 0.7003, 0.7003, 0.7003], ["B", "4a", 0.0728, 0.0728, 0.0728], ["O", "12b", 0.0219, 0.7114, 0.4679]], "relaxed_in": "r²SCAN", "starting_structure": "a guess, made by putting other elements into another crystal's structure, and relaxing or resizing it with learned potentials"}, "ground_state": {"method": "r²SCAN", "program": "dft", "energy_above_hull_meV_per_atom": 0, "magnetic_order": "none"}, "notes_on_the_results": {"notes": ["Two bands meet at the conduction bottom, to within 5 meV."]}, "run_times": {"this_property": ["r²SCAN single point with band energies, 3 runs (24 atoms, 3×3×3 k-mesh): from 20 s (bands at 4 k-points) to 29 s (bands at 12 k-points) on 4 vCPUs (Intel Xeon), summing to 75 s.", "r²SCAN single point with band energies, 4 runs (24 atoms, 3×3×3 k-mesh): from 18 s (bands at 84 k-points) to 2.3 min (bands at 320 k-points) on 16 vCPUs, summing to 4.7 min.", "BoltzTraP2, band interpolation and Boltzmann transport (24 atoms, 8 bands, 293 irreducible k-points): 6 s on 4 vCPUs (AMD EPYC).", "Together these used 81 vCPU-minutes."]}}